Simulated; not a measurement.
{"property": "how strain changes a point defect's energies", "host": "rock-salt MgO", "formula": "MgO", "defect": "Cl on a site of O", "symbol": "Cl_O", "method": "Plane-wave PAW DFT, in a supercell of 160 sites with one k-point away from Γ, Gaussian smearing of 0.01 eV and no symmetry, at 0 K and without vibrations, dispersion or spin–orbit coupling. Each charge starts from its own lowest site, structure and spin, which a search of many sites, rebonded shapes and random moves had found in r²SCAN and HSE06, without strain. HSE06 relaxed the atoms to 0.005 eV/Å without strain, and to 0.01 at each strain of the series. DD-r²SCAN and r²SCAN each moved the atoms again, without strain. Each method has its own lattice and elastic constants, and its cutoff's middle is 510 eV in HSE06, 570 eV in DD-r²SCAN and 570 eV in r²SCAN. DD-r²SCAN is a dielectric-dependent global hybrid on r²SCAN, whose 33.3% of exact exchange is the inverse of r²SCAN's optical permittivity. G₀W₀ gives only the slope of the host's gap, on r²SCAN's orbitals and lattice and among 6×6×6 k-points. Each relaxed cell was searched for lower electronic states. A strained one starts from the unstrained structure and magnetic order, so another form may come lower under strain. Dipoles come from the stress less the perfect supercell's, averaged over the defect's own symmetry. Charged formation energies have Kumagai and Oba's correction, with r²SCAN's static permittivity and its slope in the strain. Their dipoles take the band edge's own slope, in place of the program's estimated offset.", "known_error": "Against measurements, and as a share of their mean size, HSE06 missed the volumes of 12 dopants in Si, Ge, GaAs and diamond by 20% on average, the pressure shifts of 16 levels in Si, Ge, GaAs and InP by 19%, and the traceless dipoles of 6 defects in Si and diamond by 26%, with every clear sign right. Most of those levels' shifts are largely the band's own. No other host was checked, and so no oxide or nitride.", "definitions": "Strain and stress are positive in tension. The conventional cell's a lies along x and its b in the plane of x and y, and tensors are listed as xx, yy, zz, yz, xz and xy. The elastic dipole is minus the formation energy's slope in the strain, with the atoms' chemical potentials fixed. The relaxation volume is that energy's slope in the pressure, where 1 Å³ is 6.24 meV/GPa. It's the crystal's change of volume at a fixed number of sites. An atom's listed neighbours are only its nearest, and may leave out bonds that are over about a tenth longer. A charged defect's values depend on where its electrons go, and have the Fermi level tied to the valence band's top unless they name the conduction band. Where a strain splits either edge, dipoles and slopes take its mean, while the series takes the highest valence state and the lowest conduction one. Under biaxial strain the crystal is a film on the named plane with a free face, and under uniaxial stress a bar along the named direction with free sides, both by linear elasticity.", "notes": [], "host_crystal": {"space_group": "Fm-3m", "a_b_c_Å": {"HSE06": [4.202, 4.202, 4.202], "DD-r²SCAN": [4.166, 4.166, 4.166], "r²SCAN": [4.204, 4.204, 4.204]}, "volume_per_atom_Å3": {"HSE06": 9.27, "DD-r²SCAN": 9.04, "r²SCAN": 9.29}, "bulk_modulus_GPa": {"HSE06": 167, "DD-r²SCAN": 181, "r²SCAN": 167}, "elastic_constants_in_HSE06_GPa": {"C11": 306, "C12": 97, "C44": 155}, "band_gap_eV": {"HSE06": 6.55, "DD-r²SCAN": 8.94, "r²SCAN": 5.69}, "gap_under_pressure_meV_per_GPa": {"HSE06": 64.5, "DD-r²SCAN": 64.7, "r²SCAN": 61.2, "G₀W₀": 73.0}, "dipole_to_add_per_unit_charge_for_the_conduction_band_in_HSE06_eV": [10.8, 10.8, 10.8, 0.0, 0.0, 0.0]}, "states": [{"charge": 1, "net_spin_μB": 0, "structure_in_HSE06": {"point_group_within_0.1_Å": "m-3m", "in_words": "One Cl has 6 Mg at 2.32 Å, and lies on a site of O, which in the perfect crystal has 6 neighbours at a mean 2.10 Å.", "nearest_atoms_Å": ["Cl 0.00 0.00 0.00", "Mg 0.00 -2.32 0.00", "Mg 0.00 0.00 2.32", "Mg 2.32 0.00 0.00", "Mg 0.00 0.00 -2.32", "Mg -2.32 0.00 0.00", "Mg 0.00 2.32 0.00"]}, "Bader_charges_and_volumes_in_HSE06": "Cl -0.94 e and 18.4 Å³; the perfect host's Mg +1.74 e and 4.5 Å³; the perfect host's O -1.74 e and 14.1 Å³", "elastic_dipole_eV": {"HSE06": [14.4, 14.4, 14.4, 0.0, 0.0, 0.0], "DD-r²SCAN": [15.4, 15.4, 15.4, 0.0, 0.0, 0.0], "r²SCAN": [14.7, 14.7, 14.7, 0.0, 0.0, 0.0]}, "relaxation_volume_Å3": {"HSE06": 13.9, "DD-r²SCAN": 13.6, "r²SCAN": 14.1}, "relaxation_volume_with_the_Fermi_level_at_the_conduction_band_Å3": {"HSE06": 24.2, "DD-r²SCAN": 24.0, "r²SCAN": 23.9}, "slopes_of_the_formation_energy": {"meV_per_%_of_biaxial_strain": {"(0 0 1)": {"HSE06": -197, "DD-r²SCAN": -216, "r²SCAN": -204}}, "meV_per_%_of_strain_under_uniaxial_stress": {"[1 1 0]": {"HSE06": -94, "DD-r²SCAN": -101, "r²SCAN": -97}}}}], "agreement_of_the_methods": "Each of the defect's volumes and slopes has 3 methods. Of the 4 that aren't close to zero, they agree on every sign, and their range is a median 5% of the largest size.", "series_in_HSE06": {"hydrostatic_pressure": {"volume_change_%": [-1.5, 0.0, 1.5], "pressure_GPa": [2.59, 0.0, -2.42], "band_gap_eV": [6.718, 6.554, 6.395], "charge_+1": {"change_in_formation_energy_meV": [219, 0, -213], "the_same_at_the_conduction_band_meV": [383, 0, -372], "mean_distance_from_Cl_to_its_6_nearest_Mg_Å": [2.308, 2.321, 2.334]}}, "biaxial_strain_on_(0 0 1)": {"strain_%": [-2.0, -1.0, 0.0, 1.0, 2.0], "stress_GPa": [-7.76, -3.63, 0.0, 3.2, 6.02], "volume_change_per_unit_strain": 1.36, "band_gap_eV": [6.792, 6.671, 6.554, 6.392, 6.232], "rise_of_the_valence_top_beyond_its_mean_slope_meV": [51, 29, 0, 15, 28], "charge_+1": {"change_in_formation_energy_meV": [484, 234, 0, -171, -324], "the_same_at_the_conduction_band_meV": [722, 351, 0, -333, -647], "mean_distance_from_Cl_to_its_6_nearest_Mg_Å": [2.297, 2.309, 2.321, 2.333, 2.345]}}, "uniaxial_stress_along_[1 1 0]": {"strain_%": [-1.0, 0.0, 1.0], "stress_GPa": [-3.36, 0.0, 3.15], "volume_change_per_unit_strain": 0.65, "band_gap_eV": [6.59, 6.554, 6.438], "rise_of_the_valence_top_beyond_its_mean_slope_meV": [33, 0, 45], "charge_+1": {"change_in_formation_energy_meV": [128, 0, -46], "the_same_at_the_conduction_band_meV": [163, 0, -163], "mean_distance_from_Cl_to_its_6_nearest_Mg_Å": [2.315, 2.321, 2.326]}}}, "run_times": ["HSE06 relaxation and search for lower states of the perfect supercell, in the DFT code (160 atoms): 27 s on one H100.", "HSE06 relaxation and search for lower states, in the DFT code (160 atoms): 30 s on one H200.", "HSE06 relaxations and searches for lower states under strain of the perfect supercell, in the DFT code (160 atoms): 40 s on one H100.", "HSE06 relaxations and searches for lower states under strain of the perfect supercell, in the DFT code, 2 runs (160 atoms): 38 to 82 s each on one H200.", "HSE06 relaxations and searches for lower states under strain, in the DFT code (160 atoms): 147 s on one H200.", "DD-r²SCAN relaxation and search for lower states of the perfect supercell, in the DFT code (160 atoms): 33 s on one H200.", "DD-r²SCAN relaxation and search for lower states, in the DFT code (160 atoms): 40 s on one H200.", "r²SCAN relaxation and search for lower states of the perfect supercell, in the DFT code (160 atoms): 104 s on 8 vCPUs (AMD EPYC).", "r²SCAN relaxation and search for lower states, in the DFT code (160 atoms): 184 s on 8 vCPUs (Intel Xeon)."]}